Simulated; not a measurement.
{"material": "P2/c YTaO₄(001) on F-43m ZnSe(110)", "family": "junctions of semiconductors and insulators", "design": {"substrate": "ZnSe", "film": "YTaO4", "fit": 1}, "method": "One abrupt interface between two stoichiometric slabs in vacuum, at 0 K, with the film strained to the substrate. Indices are on the axes of each space group's standard setting. Each crystal was relaxed beforehand in r²SCAN+rVV10 in VASP. The learned potential PET-MAD ranked its faces and endings, and with D3 chose the arrangement, and but for magnetic metals and some other magnets set the film's thinning and inner displacements and each slab's far face, which DFT holds as they are. r²SCAN+rVV10 in our DFT code (PAW, 480 eV, dipole correction) relaxed up to 6 Å on each side of the interface, and the same atoms of each slab alone, for up to three pairs of endings. The values are those of the pair with the highest work of separation less the cost of its two cuts, which is the potential's less what the bare slabs gain in DFT. Band edges are those of the unstrained bulk crystals in HSE06, plus any spin–orbit shift from r²SCAN in VASP, lined up by the atoms' potentials in each slab's middle, and followed to the interface along any field there.", "check_against_measurements": {"summary": "The valence offsets were compared with published measurements on 103 pairs, whatever face was measured, and the conduction offsets on 40, many of them derived from measured gaps. They were 0.91 and 0.93 eV off (root mean square). Half of the valence offsets were within 0.38 eV, but 19 missed by over 1 eV, and the worst by 3.9 eV. Sorted afterwards, those with a face that is said to be made neutral by a partly filled plane, or with a warning of a field, did no better than predicting no change, and those with a gap of over 6 eV were about 1.2 eV off. The work and the dipole are unchecked. About a fifth of the library was added after this comparison: most of its magnets, ordered alloys and semimetals, every crystal of over 24 atoms, and those with Pr, Nd or a noble gas.", "properties": {"valence offset": {"bar": "missed, with a mean error in a change of 0.92 eV, against a bar of 0.35 and 1.76 for predicting no change", "least_change_taken_as_resolved": "0.95 eV"}, "conduction offset": {"bar": "missed, with a mean error in a change of 0.70 eV, against a bar of 0.35 and 1.42 for predicting no change", "least_change_taken_as_resolved": "0.95 eV"}}}, "known_limit": "Our DFT code often warns that a k-mesh, which is shifted off Γ, lacks the crystal's symmetry. For 107 bulk crystals with that warning, the HSE06 gaps were within 0.1 eV of VASP's. Its effect on the slabs is untested.", "warnings": ["Nothing tests how far the two crystals would react in time, or whether this interface could be grown. Other faces, endings or oxygen contents can give very different values."], "caution": "Some of these results are doubtful; see the notes after them.", "substrate": {"formula": "ZnSe", "space_group": "F-43m", "lattice_lengths_A": [5.645, 5.645, 5.645], "face": "(110)", "cells_in_the_ending": 1, "outer_planes_before_relaxing": "ZnSe, ZnSe at 2.0 Å", "on_the_relaxed_bare_face": "each element's outermost atom lies at a depth of 0.0 Å for Se and 0.6 Å for Zn", "hse06_gap_eV": 2.34, "r2scan_rvv10_gap_without_spin_orbit_coupling_eV": 1.87, "spin_orbit_coupling_included": true, "bare_ionisation_energy_eV": 6.18, "bare_electron_affinity_eV": 3.83}, "film": {"formula": "YTaO4", "space_group": "P2/c", "lattice_lengths_A": [5.108, 5.432, 5.293], "face": "(001)", "cells_in_the_ending": 1, "outer_planes_before_relaxing": "O, O at 0.5 Å, YTa at 1.3 Å, O at 2.1 Å (the cut goes through a plane of O₂, and leaves it partly filled, with O)", "on_the_relaxed_bare_face": "each element's outermost atom lies at a depth of 0.0 Å for O, 1.2 Å for Ta and 1.3 Å for Y", "note": "The lattice lengths are the unstrained crystal's, and the bare levels the strained film's.", "hse06_gap_eV": 5.63, "r2scan_rvv10_gap_without_spin_orbit_coupling_eV": 4.56, "spin_orbit_coupling_included": true, "bare_ionisation_energy_eV": 8.98, "bare_electron_affinity_eV": 3.35}, "fit": "3 cells of YTaO₄(001) on 4 of ZnSe(110), with [010] along [001], in 90.1 Å² and 206 atoms; the film is strained by +4.2% and +3.9% in the plane and −2.6% along its normal", "values": {"valence_offset_eV": -2.75, "conduction_offset_eV": 0.54, "work_of_separation_J_per_m2": 0.74, "shortest_distance_across_A": 1.98, "interface_dipole_eV": 0.05, "alignment": "straddling (type I), with the lower conduction edge in ZnSe and the higher valence edge in ZnSe"}, "standard_errors": {}, "definitions": {"valence_offset_eV": "The film's valence edge less the substrate's.", "conduction_offset_eV": "The film's conduction edge less the substrate's.", "work_of_separation_J_per_m2": "The energy to part the interface into two relaxed slabs, with the film still strained.", "shortest_distance_across_A": "The shortest distance between an atom of the substrate and one of the film.", "interface_dipole_eV": "How far joining raises the film's levels against the substrate's, from where a common vacuum level puts them."}, "search": ["the learned potential PET-MAD, with D3's dispersion, relaxed 32 placings, and has a work of separation of 0.77 J/m² for this one", "ZnSe ends, before relaxing and in one cell of its face, in ZnSe, ZnSe at 2.0 Å", "YTaO₄ ends, before relaxing and in one cell of its face, in O, O at 0.5 Å, YTa at 1.3 Å, O at 2.1 Å (the cut goes through a plane of O₂, and leaves it partly filled, with O)"], "other_endings": [], "bonding": "shortest distance across 1.98 Å (O–Zn, the film's atom first); contacts within 1.17 times their covalent radii and 0.7 Å of both atoms' shortest: O–Zn 3.3 per nm² at 1.98–2.00 Å, Y–Se 4.4 per nm² at 2.94–3.52 Å", "structure": {"cell_A": [[0.0, 5.645, 0.0], [-15.966, 0.0, 0.0], [0.0, 0.0, 51.2]], "symbols": "Zn Se Zn Se Zn Se Zn Se Zn Se Zn Se Zn Se Zn Se Zn Se Zn Se Zn Se Zn Se Zn Se Zn Se Zn Se Zn Se Zn Se Zn Se Zn Se Zn Se Zn Se Zn Se Zn Se Zn Se Zn Se Zn Se Zn Se Zn Se Zn Se Zn Se Zn Se Zn Se Zn Se Zn Se Zn Se Zn Se Zn Se Zn Se Zn Se Zn Se O O Y Ta O O O O Y Ta O O O O Y Ta O O O O Y Ta O O O O Y Ta O O O O Y Ta O O O O Y Ta O O O O Y Ta O O O O Y Ta O O O O Y Ta O O O O Y Ta O O O O Y Ta O O O O Y Ta O O O O Y Ta O O O O Y Ta O O O O Y Ta O O O O Y Ta O O O O Y Ta O O O O Y Ta O O O O Y Ta O O O O Y Ta O O", "substrate_atoms": 80, "positions_from_the_learned_potential_A": [[-9.98, 3.24, 7.47], [-7.99, 4.36, 6.84], [-11.97, 5.63, 8.9], [-9.98, 1.41, 9.01], [-9.98, 2.83, 11.0], [-11.97, 4.25, 10.96], [-11.97, 0.0, 12.97], [-9.98, 1.41, 12.97], [-9.98, 2.82, 14.97], [-11.97, 4.23, 14.97], [-11.97, 0.0, 16.97], [-9.98, 1.41, 16.97], [-9.98, 2.82, 18.96], [-11.97, 4.23, 18.96], [-11.98, 0.01, 20.97], [-9.97, 1.43, 20.96], [-9.93, 2.93, 22.92], [-12.0, 4.21, 22.93], [-11.92, 0.13, 24.77], [-10.0, 1.57, 24.86], [-5.99, 3.24, 7.47], [-3.99, 4.36, 6.84], [-7.98, 5.63, 8.9], [-5.99, 1.41, 9.01], [-5.99, 2.83, 11.0], [-7.98, 4.25, 10.96], [-7.98, 0.0, 12.97], [-5.99, 1.41, 12.97], [-5.99, 2.82, 14.97], [-7.98, 4.23, 14.97], [-7.98, 0.0, 16.97], [-5.99, 1.41, 16.97], [-5.99, 2.82, 18.96], [-7.98, 4.23, 18.96], [-7.98, 0.01, 20.97], [-6.01, 1.45, 20.99], [-6.01, 2.85, 23.04], [-7.93, 4.33, 23.03], [-7.93, 0.28, 24.91], [-5.82, 1.55, 25.11], [-2.0, 3.24, 7.47], [-0.0, 4.36, 6.84], [-3.99, 5.63, 8.9], [-2.0, 1.41, 9.01], [-1.99, 2.83, 11.0], [-3.99, 4.25, 10.96], [-3.99, 0.0, 12.97], [-2.0, 1.41, 12.97], [-2.0, 2.82, 14.97], [-3.99, 4.23, 14.97], [-3.99, 0.0, 16.97], [-2.0, 1.41, 16.97], [-2.0, 2.82, 18.96], [-3.99, 4.23, 18.96], [-4.02, 0.05, 20.88], [-1.99, 1.39, 20.92], [-2.01, 2.78, 22.92], [-4.0, 4.19, 22.8], [-3.98, 0.33, 24.3], [-2.07, 1.5, 24.95], [-13.97, 3.24, 7.47], [-11.98, 4.36, 6.84], [-15.96, 5.63, 8.9], [-13.97, 1.41, 9.01], [-13.97, 2.83, 11.0], [-15.97, 4.25, 10.96], [0.0, 0.0, 12.97], [-13.97, 1.41, 12.97], [-13.97, 2.82, 14.97], [0.0, 4.23, 14.97], [0.0, 0.0, 16.97], [-13.97, 1.41, 16.97], [-13.97, 2.82, 18.96], [0.0, 4.23, 18.96], [-15.94, 5.63, 20.97], [-13.97, 1.42, 20.97], [-13.97, 2.77, 23.05], [-0.02, 4.15, 22.91], [-0.15, 0.06, 24.73], [-14.06, 1.27, 24.93], [-3.99, 0.02, 44.36], [-7.44, 3.28, 43.98], [-6.0, 1.73, 43.08], [-8.59, 4.51, 43.19], [-4.71, 3.42, 42.5], [-7.28, 5.53, 42.08], [-4.48, 0.49, 41.77], [-7.19, 2.5, 41.37], [-5.73, 4.36, 40.66], [-8.44, 1.26, 40.63], [-4.29, 2.5, 39.85], [-7.05, 0.55, 39.36], [-4.11, 5.45, 39.33], [-6.86, 3.54, 38.83], [-5.42, 1.7, 38.06], [-8.08, 4.76, 38.06], [-9.3, 3.54, 37.29], [-6.74, 5.44, 36.74], [-9.1, 0.59, 36.82], [-6.54, 2.48, 36.27], [-5.1, 4.32, 35.5], [-7.77, 1.27, 35.5], [-8.98, 2.48, 34.73], [-6.42, 0.59, 34.18], [-8.79, 5.43, 34.26], [-6.23, 3.54, 33.71], [-4.79, 1.7, 32.94], [-7.45, 4.76, 32.94], [-8.67, 3.54, 32.17], [-6.05, 5.44, 31.63], [-8.38, 0.67, 31.75], [-5.87, 2.52, 31.1], [-4.48, 4.42, 30.3], [-7.02, 1.24, 30.36], [-8.18, 2.49, 29.45], [-5.72, 0.62, 29.1], [-8.3, 5.26, 29.3], [-5.58, 3.56, 28.35], [-4.17, 1.92, 27.82], [-7.39, 4.07, 28.0], [-8.13, 2.81, 26.94], [-7.83, 5.48, 26.83], [-9.31, 0.02, 44.36], [-12.77, 3.28, 43.98], [-11.32, 1.73, 43.08], [-13.91, 4.51, 43.19], [-10.03, 3.42, 42.5], [-12.6, 5.53, 42.08], [-9.81, 0.49, 41.77], [-12.51, 2.5, 41.37], [-11.05, 4.36, 40.66], [-13.77, 1.26, 40.63], [-9.62, 2.5, 39.85], [-12.37, 0.55, 39.36], [-9.43, 5.45, 39.33], [-12.18, 3.54, 38.83], [-10.74, 1.7, 38.06], [-13.4, 4.76, 38.06], [-14.62, 3.54, 37.29], [-12.06, 5.44, 36.74], [-14.42, 0.59, 36.82], [-11.87, 2.48, 36.27], [-10.43, 4.32, 35.5], [-13.09, 1.27, 35.5], [-14.3, 2.48, 34.73], [-11.75, 0.59, 34.18], [-14.11, 5.43, 34.26], [-11.55, 3.54, 33.71], [-10.11, 1.7, 32.94], [-12.77, 4.76, 32.94], [-13.99, 3.54, 32.17], [-11.42, 5.4, 31.67], [-13.8, 0.54, 31.62], [-11.23, 2.39, 31.12], [-9.92, 4.18, 30.41], [-12.43, 1.17, 30.33], [-13.62, 2.45, 29.59], [-11.09, 0.26, 29.2], [-13.58, 5.44, 28.96], [-10.84, 3.17, 28.52], [-9.5, 1.28, 27.78], [-12.27, 4.3, 27.93], [-13.49, 3.26, 27.09], [-11.49, 5.32, 26.63], [-14.63, 0.02, 44.36], [-2.12, 3.28, 43.98], [-0.68, 1.73, 43.08], [-3.26, 4.51, 43.19], [-15.35, 3.42, 42.5], [-1.95, 5.53, 42.08], [-15.13, 0.49, 41.77], [-1.87, 2.5, 41.37], [-0.41, 4.36, 40.66], [-3.12, 1.26, 40.63], [-14.94, 2.5, 39.85], [-1.73, 0.55, 39.36], [-14.75, 5.45, 39.33], [-1.53, 3.54, 38.83], [-0.1, 1.7, 38.06], [-2.75, 4.76, 38.06], [-3.97, 3.54, 37.29], [-1.42, 5.44, 36.74], [-3.78, 0.59, 36.82], [-1.22, 2.48, 36.27], [-15.75, 4.32, 35.5], [-2.44, 1.27, 35.5], [-3.66, 2.48, 34.73], [-1.1, 0.59, 34.18], [-3.46, 5.43, 34.26], [-0.91, 3.54, 33.71], [-15.44, 1.7, 32.94], [-2.13, 4.76, 32.94], [-3.35, 3.54, 32.17], [-0.8, 5.45, 31.65], [-3.17, 0.57, 31.59], [-0.58, 2.47, 31.13], [-15.13, 4.3, 30.38], [-1.81, 1.28, 30.35], [-3.0, 2.6, 29.59], [-0.42, 0.42, 29.22], [-2.87, 0.02, 28.89], [-0.25, 3.29, 28.56], [-14.85, 1.6, 27.83], [-1.48, 4.57, 27.9], [-2.78, 3.6, 27.06], [-0.37, 5.43, 26.69]], "relaxed_positions_A": [[-9.98, 3.24, 7.47], [-7.99, 4.36, 6.84], [-11.97, 5.63, 8.9], [-9.98, 1.41, 9.01], [-9.98, 2.83, 11.0], [-11.97, 4.25, 10.96], [-11.97, 0.0, 12.97], [-9.98, 1.41, 12.97], [-9.98, 2.82, 14.97], [-11.97, 4.23, 14.97], [-11.97, 0.0, 16.97], [-9.98, 1.41, 16.97], [-9.98, 2.82, 18.96], [-11.97, 4.23, 18.96], [-11.99, 0.01, 20.96], [-9.97, 1.43, 20.96], [-9.93, 2.94, 22.9], [-12.0, 4.21, 22.93], [-11.89, 0.14, 24.76], [-9.98, 1.59, 24.87], [-5.99, 3.24, 7.47], [-3.99, 4.36, 6.84], [-7.98, 5.63, 8.9], [-5.99, 1.41, 9.01], [-5.99, 2.83, 11.0], [-7.98, 4.25, 10.96], [-7.98, 0.0, 12.97], [-5.99, 1.41, 12.97], [-5.99, 2.82, 14.97], [-7.98, 4.23, 14.97], [-7.98, 0.0, 16.97], [-5.99, 1.41, 16.97], [-5.99, 2.82, 18.96], [-7.98, 4.23, 18.96], [-7.98, 0.0, 20.96], [-6.0, 1.45, 20.99], [-6.01, 2.84, 23.03], [-7.93, 4.33, 23.04], [-7.92, 0.28, 24.9], [-5.82, 1.56, 25.13], [-2.0, 3.24, 7.47], [-0.0, 4.36, 6.84], [-3.99, 5.63, 8.9], [-2.0, 1.41, 9.01], [-1.99, 2.83, 11.0], [-3.99, 4.25, 10.96], [-3.99, 0.0, 12.97], [-2.0, 1.41, 12.97], [-2.0, 2.82, 14.97], [-3.99, 4.23, 14.97], [-3.99, 0.0, 16.97], [-2.0, 1.41, 16.97], [-2.0, 2.82, 18.96], [-3.99, 4.23, 18.96], [-4.01, 0.05, 20.88], [-1.99, 1.39, 20.94], [-2.02, 2.78, 22.94], [-4.0, 4.19, 22.81], [-3.99, 0.31, 24.33], [-2.08, 1.5, 24.98], [-13.97, 3.24, 7.47], [-11.98, 4.36, 6.84], [-15.96, 5.63, 8.9], [-13.97, 1.41, 9.01], [-13.97, 2.83, 11.0], [-15.97, 4.25, 10.96], [0.0, 0.0, 12.97], [-13.97, 1.41, 12.97], [-13.97, 2.82, 14.97], [0.0, 4.23, 14.97], [0.0, 0.0, 16.97], [-13.97, 1.41, 16.97], [-13.97, 2.82, 18.96], [0.0, 4.23, 18.96], [-15.94, 5.62, 20.96], [-13.98, 1.42, 20.98], [-13.97, 2.77, 23.05], [-0.03, 4.15, 22.93], [-0.16, 0.07, 24.72], [-14.05, 1.27, 24.95], [-4.0, 0.02, 44.36], [-7.46, 3.28, 43.98], [-6.01, 1.73, 43.08], [-8.6, 4.52, 43.19], [-4.72, 3.43, 42.5], [-7.29, 5.54, 42.08], [-4.5, 0.49, 41.77], [-7.2, 2.5, 41.37], [-5.74, 4.36, 40.66], [-8.46, 1.26, 40.63], [-4.31, 2.5, 39.85], [-7.07, 0.55, 39.36], [-4.12, 5.45, 39.33], [-6.87, 3.54, 38.83], [-5.43, 1.7, 38.06], [-8.09, 4.76, 38.06], [-9.31, 3.55, 37.29], [-6.75, 5.44, 36.74], [-9.11, 0.59, 36.82], [-6.56, 2.48, 36.27], [-5.12, 4.32, 35.5], [-7.78, 1.27, 35.5], [-9.0, 2.48, 34.73], [-6.44, 0.59, 34.18], [-8.8, 5.44, 34.26], [-6.24, 3.54, 33.71], [-4.8, 1.7, 32.94], [-7.46, 4.76, 32.94], [-8.68, 3.55, 32.17], [-6.06, 5.43, 31.63], [-8.38, 0.67, 31.76], [-5.88, 2.51, 31.11], [-4.48, 4.42, 30.29], [-7.02, 1.23, 30.36], [-8.19, 2.49, 29.47], [-5.71, 0.62, 29.11], [-8.29, 5.24, 29.31], [-5.57, 3.56, 28.36], [-4.15, 1.93, 27.8], [-7.39, 4.06, 28.0], [-8.15, 2.78, 26.98], [-7.85, 5.45, 26.82], [-9.32, 0.02, 44.36], [-12.78, 3.28, 43.98], [-11.34, 1.73, 43.08], [-13.92, 4.52, 43.19], [-10.04, 3.43, 42.5], [-12.61, 5.54, 42.08], [-9.82, 0.49, 41.77], [-12.53, 2.5, 41.37], [-11.06, 4.36, 40.66], [-13.78, 1.26, 40.63], [-9.63, 2.5, 39.85], [-12.39, 0.55, 39.36], [-9.44, 5.45, 39.33], [-12.19, 3.54, 38.83], [-10.75, 1.7, 38.06], [-13.41, 4.76, 38.06], [-14.63, 3.55, 37.29], [-12.07, 5.44, 36.74], [-14.44, 0.59, 36.82], [-11.88, 2.48, 36.27], [-10.44, 4.32, 35.5], [-13.1, 1.27, 35.5], [-14.32, 2.48, 34.73], [-11.76, 0.59, 34.18], [-14.12, 5.44, 34.26], [-11.56, 3.54, 33.71], [-10.13, 1.7, 32.94], [-12.78, 4.76, 32.94], [-14.0, 3.55, 32.17], [-11.43, 5.4, 31.67], [-13.8, 0.55, 31.64], [-11.25, 2.39, 31.14], [-9.92, 4.18, 30.4], [-12.43, 1.16, 30.33], [-13.62, 2.44, 29.6], [-11.09, 0.26, 29.21], [-13.57, 5.44, 28.98], [-10.86, 3.16, 28.53], [-9.51, 1.25, 27.75], [-12.26, 4.31, 27.93], [-13.51, 3.29, 27.12], [-11.47, 5.31, 26.63], [-14.64, 0.02, 44.36], [-2.13, 3.28, 43.98], [-0.69, 1.73, 43.08], [-3.28, 4.52, 43.19], [-15.36, 3.43, 42.5], [-1.97, 5.54, 42.08], [-15.14, 0.49, 41.77], [-1.88, 2.5, 41.37], [-0.42, 4.36, 40.66], [-3.13, 1.26, 40.63], [-14.95, 2.5, 39.85], [-1.74, 0.55, 39.36], [-14.77, 5.45, 39.33], [-1.55, 3.54, 38.83], [-0.11, 1.7, 38.06], [-2.77, 4.76, 38.06], [-3.99, 3.55, 37.29], [-1.43, 5.44, 36.74], [-3.79, 0.59, 36.82], [-1.23, 2.48, 36.27], [-15.76, 4.32, 35.5], [-2.46, 1.27, 35.5], [-3.67, 2.48, 34.73], [-1.12, 0.59, 34.18], [-3.48, 5.44, 34.26], [-0.92, 3.54, 33.71], [-15.45, 1.7, 32.94], [-2.14, 4.76, 32.94], [-3.36, 3.55, 32.17], [-0.8, 5.44, 31.65], [-3.17, 0.58, 31.62], [-0.59, 2.47, 31.14], [-15.14, 4.29, 30.37], [-1.81, 1.27, 30.35], [-3.0, 2.59, 29.6], [-0.41, 0.41, 29.23], [-2.86, 0.02, 28.93], [-0.26, 3.29, 28.57], [-14.85, 1.6, 27.82], [-1.47, 4.59, 27.9], [-2.79, 3.63, 27.07], [-0.35, 5.43, 26.7]], "largest_force_eV_per_A": 0.041}, "notes_on_the_results": {"warnings": ["In the slab of YTaO₄, the elements' potentials have shifted from the bulk's by amounts that differ by 0.52 eV, and their mean places its edges.", "YTaO₄'s bare levels, and so the dipole, are those of its partly filled plane, and may be far from a real surface's. So may the line-up, where the crystals hardly bond.", "The joined cell has rearranged, moving an atom of O in YTaO₄ by 2.4 Å, and another search could end elsewhere."]}, "run_times": ["structure search with the learned potential PET-MAD and D3 (206 atoms): 437 s on 16 vCPUs (AMD EPYC).", "r²SCAN+rVV10 potentials and edges of a bulk crystal in our DFT code, 2 runs (2 to 12 atoms): 4 to 5 s each on 16 vCPUs (AMD EPYC, Intel Xeon).", "HSE06 band edges of a bulk crystal in our DFT code, 2 runs (2 to 12 atoms): 6 to 12 s each on 16 vCPUs (AMD EPYC).", "r²SCAN+rVV10 relaxation of a slab in our DFT code, 3 runs (80 to 206 atoms): 43 to 1,245 s each on 16 vCPUs (AMD EPYC, Intel Xeon).", "r²SCAN+rVV10 single point of a slab in our DFT code, 3 runs (80 to 206 atoms): 50 to 461 s each on 16 vCPUs (AMD EPYC, Intel Xeon)."]}